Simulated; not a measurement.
{"series": "Co clusters on bare rutile TiO₂(110)", "what_changes": "the number of atoms", "about": "These values are gathered from the members' own records, and the series may have further members that aren't given here. A pair of members is compared in the methods that have both. The methods disagree on it if two put it in opposite orders, each by more than any stated margin, and it's otherwise too close to tell if one is within that margin. Signs are counted likewise. A percentage is null where the mean size is within the margin. Agreement between methods doesn't show that they're right.", "quantities": [{"quantity": "binding of the last atom, against a lone adatom, in eV", "methods_and_checks": ["Slab DFT in our DFT code, on the lowest flat and heaped clusters that a search with learned potentials and DFT found. Each semilocal method relaxed those, and any hybrid's or VASP's values are single points. A positive binding is a gain. One that breaks or much stretches a bond of the slab counts as reacted, and is used only where no other was found, or where most clusters react. A cluster is heaped if an atom sits on top of others, or stands over 1.2 Å above one and clearly further from the slab, so an upright one counts. Any other is called flat, and can be tilted, puckered or even three-dimensional. Either may be a saddle. This method missed our own marks against measurements. In r²SCAN+rVV10, dimers' binding on metals had a median error of 47% (0.09 eV; always guessing the measured median gives 34%), too strong in 6 of 14, with the right sign in 10 of 11 changes over 0.1 eV. Lone atoms' binding, nearly all on metals, had a median error of 26% (0.53 eV; always guessing the measured median gives 15%), too strong in 21 of 26, with the right sign in 48 of 62 changes over 0.1 eV. Whether the flat cluster of six is the lower gave the observed wetting in 50 of 59 pairs, and wrongly said 'wets' in 9 and 'does not wet' in 0, while guessing that metals alone are wetted gets 50. No nitride, silica or passivated face was among these. The search can miss a form's lowest cluster, and the slab, its mesh or a sheet's cell can be too small. A search of twice the effort from another seed, on 25 random pairs whose surface mostly stays intact, ended over 0.1 eV lower for 8 of 129 structures and as much higher for 1 (by at most 1.2 eV, or 11% of that one's binding against free atoms). It found 6 forms that the first hadn't, and missed 3. With a denser mesh (and a metal one layer thicker) or a wider sheet, the binding per atom of 12 clusters of four against free atoms moved by at most 0.09 eV (2%). Heaped less flat moved by at most 0.11 eV (10% of its mean size), but for one case whose new search missed the lowest heap, by 2.0 eV."], "members": [{"member": "2 atoms", "note": "The cluster that the energies use lies wholly beneath the slab's top layer, so they say nothing of how the metal binds to this surface or wets it. Its own record lists doubts.", "r²SCAN+rVV10": -0.23, "PBEsol": -0.26, "rev-vdW-DF2": -0.24}, {"member": "3 atoms", "note": "The cluster that the energies use lies wholly beneath the slab's top layer, so they say nothing of how the metal binds to this surface or wets it. Its own record lists doubts.", "r²SCAN+rVV10": -0.16, "PBEsol": -0.32}, {"member": "5 atoms", "note": "In r²SCAN+rVV10 the lone adatom has sunk into the surface, while 5 of the 5 atoms of the cluster that the energies use lie over 1.5 Å higher. So its bindings against lone adatoms include the cost of bringing those up, and don't say how atoms bind when they meet on top of the surface. Its own record lists doubts.", "r²SCAN+rVV10": 0.35, "PBEsol": 0.81, "rev-vdW-DF2": 0.91}, {"member": "6 atoms", "note": "In r²SCAN+rVV10 the lone adatom has sunk into the surface, while 6 of the 6 atoms of the cluster that the energies use lie over 1.5 Å higher. So its bindings against lone adatoms include the cost of bringing those up, and don't say how atoms bind when they meet on top of the surface. Its own record lists doubts.", "r²SCAN+rVV10": 0.04, "PBEsol": 0.03, "rev-vdW-DF2": 0.36}], "agreement": {"margin": 0.05, "all methods": {"on_each_member's_sign": {"agree": 3, "disagree": 0, "too_close_to_tell": 1}, "on_each_pair's_order": {"agree": 5, "disagree": 1}}, "PBEsol against r²SCAN+rVV10": {"on_each_member's_sign": {"agree": 3, "disagree": 0, "too_close_to_tell": 1}, "on_each_pair's_order": {"agree": 5, "disagree": 1}, "mean_difference": 0.065, "mean_absolute_difference_as_percent_of_the_mean_size": 84.6, "mean_absolute_difference_in_changes_between_members_as_percent_of_their_mean_size": 96.9}, "rev-vdW-DF2 against r²SCAN+rVV10": {"on_each_member's_sign": {"agree": 2, "disagree": 0, "too_close_to_tell": 1}, "on_each_pair's_order": {"agree": 3, "disagree": 0}, "mean_difference": 0.29, "mean_absolute_difference_as_percent_of_the_mean_size": 143.5, "mean_absolute_difference_in_changes_between_members_as_percent_of_their_mean_size": 98.3}}}, {"quantity": "energy per atom over the bulk metal, in eV", "methods_and_checks": ["Slab DFT in our DFT code, on the lowest flat and heaped clusters that a search with learned potentials and DFT found. Each semilocal method relaxed those, and any hybrid's or VASP's values are single points. A positive binding is a gain. One that breaks or much stretches a bond of the slab counts as reacted, and is used only where no other was found, or where most clusters react. A cluster is heaped if an atom sits on top of others, or stands over 1.2 Å above one and clearly further from the slab, so an upright one counts. Any other is called flat, and can be tilted, puckered or even three-dimensional. Either may be a saddle. This method missed our own marks against measurements. In r²SCAN+rVV10, dimers' binding on metals had a median error of 47% (0.09 eV; always guessing the measured median gives 34%), too strong in 6 of 14, with the right sign in 10 of 11 changes over 0.1 eV. Lone atoms' binding, nearly all on metals, had a median error of 26% (0.53 eV; always guessing the measured median gives 15%), too strong in 21 of 26, with the right sign in 48 of 62 changes over 0.1 eV. Whether the flat cluster of six is the lower gave the observed wetting in 50 of 59 pairs, and wrongly said 'wets' in 9 and 'does not wet' in 0, while guessing that metals alone are wetted gets 50. No nitride, silica or passivated face was among these. The search can miss a form's lowest cluster, and the slab, its mesh or a sheet's cell can be too small. A search of twice the effort from another seed, on 25 random pairs whose surface mostly stays intact, ended over 0.1 eV lower for 8 of 129 structures and as much higher for 1 (by at most 1.2 eV, or 11% of that one's binding against free atoms). It found 6 forms that the first hadn't, and missed 3. With a denser mesh (and a metal one layer thicker) or a wider sheet, the binding per atom of 12 clusters of four against free atoms moved by at most 0.09 eV (2%). Heaped less flat moved by at most 0.11 eV (10% of its mean size), but for one case whose new search missed the lowest heap, by 2.0 eV."], "members": [{"member": "2 atoms", "note": "The cluster that the energies use lies wholly beneath the slab's top layer, so they say nothing of how the metal binds to this surface or wets it. Its own record lists doubts.", "r²SCAN+rVV10": 1.64, "PBEsol": 1.88, "rev-vdW-DF2": 2.0}, {"member": "3 atoms", "note": "The cluster that the energies use lies wholly beneath the slab's top layer, so they say nothing of how the metal binds to this surface or wets it. Its own record lists doubts.", "r²SCAN+rVV10": 1.65, "PBEsol": 1.94}, {"member": "4 atoms", "note": "Its own record lists doubts.", "r²SCAN+rVV10": 1.65, "PBEsol": 1.93, "rev-vdW-DF2": 1.8}, {"member": "5 atoms", "note": "Its own record lists doubts.", "r²SCAN+rVV10": 1.55, "PBEsol": 1.73, "rev-vdW-DF2": 1.63}, {"member": "6 atoms", "note": "Its own record lists doubts.", "r²SCAN+rVV10": 1.54, "PBEsol": 1.73, "rev-vdW-DF2": 1.61}], "agreement": {"margin": 0.04, "all methods": {"on_each_member's_sign": {"agree": 5, "disagree": 0}, "on_each_pair's_order": {"agree": 6, "disagree": 1, "too_close_to_tell": 3}}, "PBEsol against r²SCAN+rVV10": {"on_each_member's_sign": {"agree": 5, "disagree": 0}, "on_each_pair's_order": {"agree": 6, "disagree": 0, "too_close_to_tell": 4}, "mean_difference": 0.236, "mean_absolute_difference_as_percent_of_the_mean_size": 14.7, "mean_absolute_difference_in_changes_between_members_as_percent_of_their_mean_size": 96.9}, "rev-vdW-DF2 against r²SCAN+rVV10": {"on_each_member's_sign": {"agree": 4, "disagree": 0}, "on_each_pair's_order": {"agree": 4, "disagree": 0, "too_close_to_tell": 2}, "mean_difference": 0.165, "mean_absolute_difference_as_percent_of_the_mean_size": 10.3, "mean_absolute_difference_in_changes_between_members_as_percent_of_their_mean_size": 223.8}}}, {"quantity": "heaped less flat, for the whole cluster (positive if flat is lower), in eV", "methods_and_checks": ["Slab DFT in our DFT code, on the lowest flat and heaped clusters that a search with learned potentials and DFT found. Each semilocal method relaxed those, and any hybrid's or VASP's values are single points. A positive binding is a gain. One that breaks or much stretches a bond of the slab counts as reacted, and is used only where no other was found, or where most clusters react. A cluster is heaped if an atom sits on top of others, or stands over 1.2 Å above one and clearly further from the slab, so an upright one counts. Any other is called flat, and can be tilted, puckered or even three-dimensional. Either may be a saddle. This method missed our own marks against measurements. In r²SCAN+rVV10, dimers' binding on metals had a median error of 47% (0.09 eV; always guessing the measured median gives 34%), too strong in 6 of 14, with the right sign in 10 of 11 changes over 0.1 eV. Lone atoms' binding, nearly all on metals, had a median error of 26% (0.53 eV; always guessing the measured median gives 15%), too strong in 21 of 26, with the right sign in 48 of 62 changes over 0.1 eV. Whether the flat cluster of six is the lower gave the observed wetting in 50 of 59 pairs, and wrongly said 'wets' in 9 and 'does not wet' in 0, while guessing that metals alone are wetted gets 50. No nitride, silica or passivated face was among these. The search can miss a form's lowest cluster, and the slab, its mesh or a sheet's cell can be too small. A search of twice the effort from another seed, on 25 random pairs whose surface mostly stays intact, ended over 0.1 eV lower for 8 of 129 structures and as much higher for 1 (by at most 1.2 eV, or 11% of that one's binding against free atoms). It found 6 forms that the first hadn't, and missed 3. With a denser mesh (and a metal one layer thicker) or a wider sheet, the binding per atom of 12 clusters of four against free atoms moved by at most 0.09 eV (2%). Heaped less flat moved by at most 0.11 eV (10% of its mean size), but for one case whose new search missed the lowest heap, by 2.0 eV."], "members": [{"member": "4 atoms", "note": "Its own record lists doubts.", "r²SCAN+rVV10": 0.35, "PBEsol": -0.38, "rev-vdW-DF2": -0.2, "HSE06+D3(BJ)": 0.34}, {"member": "5 atoms", "note": "Its own record lists doubts.", "r²SCAN+rVV10": -0.12, "PBEsol": -1.12, "rev-vdW-DF2": -0.84}, {"member": "6 atoms", "note": "Its own record lists doubts.", "r²SCAN+rVV10": 0.04, "PBEsol": -0.68, "rev-vdW-DF2": -0.71, "HSE06+D3(BJ)": 0.6}], "agreement": {"margin": 0.05, "all methods": {"on_each_member's_sign": {"agree": 1, "disagree": 2}, "on_each_pair's_order": {"agree": 2, "disagree": 1}}, "PBEsol against r²SCAN+rVV10": {"on_each_member's_sign": {"agree": 1, "disagree": 1, "too_close_to_tell": 1}, "on_each_pair's_order": {"agree": 3, "disagree": 0}, "mean_difference": -0.817, "mean_absolute_difference_as_percent_of_the_mean_size": 480.4, "mean_absolute_difference_in_changes_between_members_as_percent_of_their_mean_size": 59.6}, "rev-vdW-DF2 against r²SCAN+rVV10": {"on_each_member's_sign": {"agree": 1, "disagree": 1, "too_close_to_tell": 1}, "on_each_pair's_order": {"agree": 3, "disagree": 0}, "mean_difference": -0.673, "mean_absolute_difference_as_percent_of_the_mean_size": 396.1, "mean_absolute_difference_in_changes_between_members_as_percent_of_their_mean_size": 42.6}, "HSE06+D3(BJ) against r²SCAN+rVV10": {"on_each_member's_sign": {"agree": 1, "disagree": 0, "too_close_to_tell": 1}, "on_each_pair's_order": {"agree": 0, "disagree": 1}, "mean_difference": 0.275, "mean_absolute_difference_as_percent_of_the_mean_size": 146.2, "mean_absolute_difference_in_changes_between_members_as_percent_of_their_mean_size": 183.9}}}]}